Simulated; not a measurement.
{"film": "amorphous In–Zn oxide (In:Zn = 2:1)", "defect": "an oxygen vacancy", "series": "Oxygen vacancies in amorphous In–Zn oxide (In:Zn = 2:1), from site to site", "method": "Plane-wave PAW DFT in our DFT code, at the one k-point (¼, ¼, ¼) and at the film's own fixed lattice. r²SCAN found the structures, with the middle of a smooth cutoff at 330 eV in the searches and then at 540 eV. HSE06, DD-PBE0 and HISS are single points at those structures, at 510 eV. DD-PBE0 has 1/ε∞ = 0.246 of exact exchange, by the film's calculated ε∞, and HISS is a double range-separated hybrid. An even number of electrons was relaxed without spin, and then tested for a lower magnetic state in r²SCAN, but in the hybrids only at saddles with a narrow gap. \"HSE06, relaxed\" is no single point, but has each structure converged again in HSE06. At each charge DFT relaxed starting structures about the site, and for a full shell that stayed there a learned potential proposed more. The lowest form at the site was taken, which needn't be the lowest in the cell. Where hops were searched, it then settled, step by step, into any lower minimum that it reaches with its electrons kept, either over less than 0.2 eV or, if that minimum is no hop away, by a way no higher than its lowest hop. Values are for the settled form unless they say otherwise. A vacancy lies at that O site of the perfect film which is left over when all O are matched to those by the least movement, so it can move while trapped electrons stay on some of the same metals. An ionised one often settles at another site, and its main level then includes that move. Annealing, which wasn't done, would let an ionised one find lower sites and the glass close up further about it, and so raise its levels. A hop moves an O or H by over 1.5 Å to another site, or changes what an H is bonded to. It keeps any trapped electrons at every minimum and saddle on its way, and in r²SCAN has a barrier back of at least 0.15 eV. Its barrier is r²SCAN's highest saddle over the start, with no zero-point energy or correction for images. Where it has several, those within 0.1 eV of that one were tested too, and some lower ones, as where its prefactor is large. Its rate adds the waiting time over any of them that lengthens the wait by a quarter or more in some method. An untested one may still be the slowest. A rate is along that one way, and counts no time in any minimum but the start. A hop's end may fall further. A single hop may be undone, so these aren't the activation energies of diffusion. Climbing-image nudged elastic bands (NEBs) ran towards the likeliest neighbouring minima. A saddle was sought at each hump, and any that converged was relaxed down both sides, until saddles, or NEBs with no hump, joined the two ends, or a few rounds had run. The lowest hops found are given, with each sort of end in turn. Rates are from harmonic transition-state theory with quantum modes and no thermal expansion, times Skodje and Truhlar's tunnelling factor for a parabolic barrier. A prefactor is one saddle's rate divided by exp(−barrier/kT), so it includes the zero-point energy, which the barrier leaves out. Every method's rate has r²SCAN's prefactor, in which any other mode within 15 cm⁻¹ of zero counts as 15. The modes are the whole cell's, at the lower cutoff. Structures and charges are r²SCAN's. In, Ga and Zn count as bonded to O within 2.65, 2.35 and 2.5 Å, and to H within 2.45, 2.2 and 2.25. A bond to O is broken or made if it passes that by 0.15 Å on both sides. Coordinates are in Å from the O, the vacant site, the H or the middle of two H.", "film's_making": "The film is modelled by 8 cubic, periodic and stoichiometric cells of 168 atoms, with no surface and no hydrogen of their own. A learned potential cooled each from a melt, at 30 K/ps from 1,900 to 700 K, at no pressure. Most compositions were cooled more slowly, but those like this one then tend to crystallise. r²SCAN relaxed the cells to zero pressure, though a cube keeps a shear stress of about 1 GPa, and aged them: it put a vacancy (neutral, and +2) or a proton at each O, or a hydride beside each metal atom, relaxed, undid that and relaxed again, and kept any form that was over 0.04 eV lower with no O–O or metal–metal bond. A wider search can still find lower ones. A sputtered or ALD film isn't made so, and its structure may differ.", "known_errors": "At 34 sites r²SCAN's search was repeated with twice the effort and another seed. Of their 50 lowest barriers, 37 stayed within 0.05 eV. The rest moved by a median of 24%, and three several-fold, mostly as the defect began in another form. At the full cutoff and with opposite finite differences, 12 hops' r²SCAN prefactors moved by 0.08 of a decade (root mean square; 20%), but the harmonic approximation itself wasn't tested. Converged again in cells eight times as large, in r²SCAN at the lower cutoff, 61 barriers moved by 0.10 eV (root mean square; 12% of their mean), and most where the defect rearranges the film widely. Nine more had saddles whose filled level lay over r²SCAN's conduction edge or within 0.3 eV of it, and at least four of those ionised. Even with their electrons kept at the defect, the nine fell by 25% on average (17% in HSE06 at those structures), and two by over 75%. At the same structures, 31 r²SCAN barriers differed in VASP by 0.05 eV (root mean square; 6%). Against the RPA at the same structures, 36 barriers of defects with H were on average 12% lower in r²SCAN, and 7 to 8% in HSE06 and DD-PBE0, while HISS's scattered by 12%. For 24 of bare vacancies, the root mean square difference was 5% in HSE06 and DD-PBE0, 10% in r²SCAN and 14% in HISS. ", "lab_check": "We found no measured barrier or rate that is known to be this defect's, so these values are unchecked. Models of films' anneals and transistors' drift that were built on like calculations have missed their tests against measurements.", "cell": {"atoms": "In48 Zn24 O96", "side_Å": 13.0, "film's_density_g/cm³": 6.48}, "site": "cell 2, site 166 (In3Zn), an O that was chosen at random, apart from its cell's others", "charges": [{"charge": "+2", "start": {"vacant_O_site_in_the_perfect_film": {"its_metals_(and_how_many_O_each_has)": "Zn at 1.91 Å (4 O), In at 2.14 Å (5 O), In at 2.16 Å (6 O), In at 2.21 Å (5 O)", "Bader_charge_e": -1.3, "electron's_potential_energy_over_the_mean_at_O_eV": 0.1}}, "search": "10 relaxations at neighbouring places, 39 NEBs and 36 saddles, after pooling with another search in this cell", "hops": [{"hop": "the vacancy moves", "saddles_on_the_way": 3, "at_the_highest": "a rearrangement on the way", "film's_change": {"furthest_move": "O by 2.11 Å", "move_over_0.5_Å": "10 O, 4 In and 3 Zn", "bonds_broken": "10 In–O and 3 Zn–O", "bonds_made": "9 In–O and 2 Zn–O"}, "saddle": {"its_unstable_mode_moves_most": "In", "moving_O's_metals": "In at 2.12 Å (5 O), In at 2.16 Å (5 O), In at 2.33 Å (6 O), In at 2.61 Å (6 O)", "atoms_within_3.5_Å_of_the_moving_O_xyz": "O 0.00 0.00 0.00; In -0.45 -1.75 -1.12; In 0.84 1.92 -0.55; In -2.29 0.44 0.13; In -0.18 -0.53 2.55; O -1.12 2.37 0.13; O -2.09 -0.85 1.81; O -0.19 -2.85 0.57; O -2.42 -1.06 -1.48; O 1.33 -1.93 -2.29; O 2.51 2.09 0.78; O 1.02 1.78 -2.67; O 0.05 1.61 2.98; In 1.97 -0.08 -2.79; O 3.25 -0.13 -1.18", "imaginary_wavenumber_cm⁻¹": 56}, "end": {"metals_about_the_emptied_site": "In3"}, "end_over_the_start_eV": {"r²SCAN": 0.19, "HSE06": 0.21, "DD-PBE0": 0.21, "HISS": 0.26, "HSE06, relaxed": 0.22}, "barrier_eV": {"r²SCAN": 0.57, "HSE06": 0.53, "DD-PBE0": 0.53, "HISS": 0.5, "HSE06, relaxed": 0.56}, "barrier's_range_across_methods": {"eV": 0.07, "percent_of_their_mean": 13}, "repeats": [{"method": "Exact exchange with RPA correlation in our DFT code, on r²SCAN's orbitals, with a screening cutoff of 200 eV and at the same k-point and structures. The program warns of so coarse a mesh, but in one InGaZnO₄ cell a 2×2×2 one moved a level and two barriers by under 0.01 eV (about 1% of a barrier).", "barrier_eV": 0.58}], "zero-point_change_eV": 0.0, "other_saddles_that_slow_it": [{"over_r²SCAN's_highest_eV": {"r²SCAN": -0.08, "HSE06": -0.05, "DD-PBE0": -0.05, "HISS": 0.0}, "imaginary_wavenumber_cm⁻¹": 98, "zero-point_change_eV": -0.01, "prefactor_THz": {"100 °C": 13.0, "250 °C": 13.0, "400 °C": 13.0}}, {"over_r²SCAN's_highest_eV": {"r²SCAN": -0.18, "HSE06": -0.15, "DD-PBE0": -0.16, "HISS": -0.09}, "imaginary_wavenumber_cm⁻¹": 33, "zero-point_change_eV": -0.02, "prefactor_THz": {"100 °C": 15.0, "250 °C": 15.0, "400 °C": 15.0}}], "rates": {"100 °C": {"prefactor_THz": 44.0, "log10_of_the_rate_per_second": {"r²SCAN": 5.8, "HSE06": 6.3, "DD-PBE0": 6.2, "HISS": 6.2, "HSE06, relaxed": 5.8}, "range_in_decades": 0.5}, "250 °C": {"prefactor_THz": 51.0, "log10_of_the_rate_per_second": {"r²SCAN": 8.0, "HSE06": 8.2, "DD-PBE0": 8.2, "HISS": 8.1, "HSE06, relaxed": 7.9}, "range_in_decades": 0.3}, "400 °C": {"prefactor_THz": 54.0, "log10_of_the_rate_per_second": {"r²SCAN": 9.1, "HSE06": 9.3, "DD-PBE0": 9.3, "HISS": 9.2, "HSE06, relaxed": 9.0}, "range_in_decades": 0.3}}, "notes": ["Its rates count the other saddles given too, while the barrier and the prefactor beside them are those of r²SCAN's highest alone. A height over it is from single points at both saddles, as the search left them, with spin tested only at a narrow gap. Relaxed HSE06 takes HSE06's."]}, {"hop": "the vacancy moves", "saddles_on_the_way": 4, "at_the_highest": "a rearrangement on the way", "film's_change": {"furthest_move": "O by 1.88 Å", "move_over_0.5_Å": "13 O, 6 In and 3 Zn", "bonds_broken": "11 In–O and 3 Zn–O", "bonds_made": "8 In–O and 2 Zn–O"}, "saddle": {"its_unstable_mode_moves_most": "O", "moving_O's_metals": "Zn at 1.91 Å (4 O), Zn at 1.97 Å (4 O), In at 2.18 Å (6 O)", "atoms_within_3.5_Å_of_the_moving_O_xyz": "O 0.00 0.00 0.00; Zn -0.14 1.72 0.84; Zn -0.55 -1.50 1.16; In -0.01 -0.01 -2.18; In -2.76 0.26 -0.02; O -2.11 -0.40 1.87; O 2.49 -1.46 0.65; O -2.02 2.19 -0.06; In 2.76 0.58 1.11; O 0.49 2.09 -2.17; O 1.78 2.39 0.67; O -2.13 0.23 -2.19; O -0.13 -2.10 -2.39; Zn 2.22 1.98 -1.39; O 0.32 -1.53 2.96; O 2.16 -0.32 -2.56; O -1.27 -3.15 0.23", "imaginary_wavenumber_cm⁻¹": 75}, "end": {"metals_about_the_emptied_site": "In3Zn"}, "end_over_the_start_eV": {"r²SCAN": -0.15, "HSE06": -0.15, "DD-PBE0": -0.15, "HISS": -0.15, "HSE06, relaxed": -0.11}, "barrier_eV": {"r²SCAN": 0.71, "HSE06": 0.86, "DD-PBE0": 0.86, "HISS": 1.07, "HSE06, relaxed": 0.92}, "barrier's_range_across_methods": {"eV": 0.36, "percent_of_their_mean": 41}, "zero-point_change_eV": -0.07, "rates": {"100 °C": {"prefactor_THz": 53.0, "log10_of_the_rate_per_second": {"r²SCAN": 4.2, "HSE06": 2.1, "DD-PBE0": 2.1, "HISS": -0.7, "HSE06, relaxed": 1.3}, "range_in_decades": 4.9}, "250 °C": {"prefactor_THz": 42.0, "log10_of_the_rate_per_second": {"r²SCAN": 6.8, "HSE06": 5.4, "DD-PBE0": 5.4, "HISS": 3.3, "HSE06, relaxed": 4.8}, "range_in_decades": 3.5}, "400 °C": {"prefactor_THz": 38.0, "log10_of_the_rate_per_second": {"r²SCAN": 8.3, "HSE06": 7.2, "DD-PBE0": 7.2, "HISS": 5.6, "HSE06, relaxed": 6.7}, "range_in_decades": 2.7}}}, {"hop": "the vacancy moves", "saddles_on_the_way": 4, "film's_change": {"furthest_move": "O by 1.72 Å", "move_over_0.5_Å": "9 O, 3 In and 2 Zn", "bonds_broken": "8 In–O and 4 Zn–O", "bonds_made": "8 In–O and 1 Zn–O"}, "saddle": {"its_unstable_mode_moves_most": "O", "moving_O's_metals": "Zn at 1.91 Å (4 O), In at 2.09 Å (4 O), Zn at 2.27 Å (4 O), In at 2.61 Å (6 O)", "atoms_within_3.5_Å_of_the_moving_O_xyz": "O 0.00 0.00 0.00; Zn 0.62 1.80 -0.02; In -0.08 -2.06 -0.32; Zn -2.08 -0.23 -0.88; In 0.77 -0.54 2.44; O -1.26 0.08 2.60; O 0.59 -2.54 1.59; O -1.99 -2.18 -0.90; O -0.91 2.91 0.57; O -2.27 1.34 -2.00; O 1.73 -2.64 -1.03; O 3.03 -0.93 1.46", "imaginary_wavenumber_cm⁻¹": 77}, "end": {"metals_about_the_emptied_site": "In2Zn2"}, "end_over_the_start_eV": {"r²SCAN": 0.22, "HSE06": 0.33, "DD-PBE0": 0.32, "HISS": 0.41}, "barrier_eV": {"r²SCAN": 0.77, "HSE06": 0.83, "DD-PBE0": 0.83, "HISS": 0.83, "HSE06, relaxed": 0.87}, "barrier's_range_across_methods": {"eV": 0.11, "percent_of_their_mean": 13}, "zero-point_change_eV": 0.0, "rates": {"100 °C": {"prefactor_THz": 2.8, "log10_of_the_rate_per_second": {"r²SCAN": 2.1, "HSE06": 1.3, "DD-PBE0": 1.3, "HISS": 1.2, "HSE06, relaxed": 0.6}, "range_in_decades": 1.4}, "250 °C": {"prefactor_THz": 2.9, "log10_of_the_rate_per_second": {"r²SCAN": 5.1, "HSE06": 4.5, "DD-PBE0": 4.5, "HISS": 4.5, "HSE06, relaxed": 4.0}, "range_in_decades": 1.0}, "400 °C": {"prefactor_THz": 3.0, "log10_of_the_rate_per_second": {"r²SCAN": 6.7, "HSE06": 6.3, "DD-PBE0": 6.3, "HISS": 6.3, "HSE06, relaxed": 5.9}, "range_in_decades": 0.8}}, "notes": ["At the end, relaxing in HSE06 led to another structure, with a move of 1.5 Å, so that has no value."]}, {"hop": "the vacancy moves", "saddles_on_the_way": 4, "film's_change": {"furthest_move": "O by 2.71 Å", "move_over_0.5_Å": "13 O, 4 Zn and 5 In", "bonds_broken": "8 In–O and 6 Zn–O", "bonds_made": "13 In–O and 4 Zn–O"}, "saddle": {"its_unstable_mode_moves_most": "O", "moving_O's_metals": "Zn at 1.95 Å (4 O), Zn at 2.02 Å (4 O), In at 2.51 Å (6 O), In at 2.51 Å (6 O), In at 2.57 Å (6 O)", "atoms_within_3.5_Å_of_the_moving_O_xyz": "O 0.00 0.00 0.00; Zn 0.41 -1.28 -1.41; Zn -0.52 -0.32 1.93; In 0.48 1.86 -1.62; In -2.20 0.34 -1.16; In 2.09 1.12 0.99; O -0.49 0.19 -2.60; O 0.30 1.44 2.23; O -1.55 2.33 -0.72; O 1.03 2.80 0.16; O 3.06 0.10 -0.67; O -1.06 -2.23 1.95; O -0.47 -2.92 -1.12; In -0.83 3.02 1.19; O -2.99 -1.62 -0.76", "imaginary_wavenumber_cm⁻¹": 117}, "end": {"metals_about_the_emptied_site": "InZn2"}, "end_over_the_start_eV": {"r²SCAN": -0.35, "HSE06": -0.46, "DD-PBE0": -0.46, "HISS": -0.67, "HSE06, relaxed": -0.41}, "barrier_eV": {"r²SCAN": 0.87, "HSE06": 0.91, "DD-PBE0": 0.92, "HISS": 1.04, "HSE06, relaxed": 0.97}, "barrier's_range_across_methods": {"eV": 0.17, "percent_of_their_mean": 18}, "zero-point_change_eV": -0.03, "rates": {"100 °C": {"prefactor_THz": 18.0, "log10_of_the_rate_per_second": {"r²SCAN": 1.5, "HSE06": 0.9, "DD-PBE0": 0.9, "HISS": -0.8, "HSE06, relaxed": 0.1}, "range_in_decades": 2.3}, "250 °C": {"prefactor_THz": 17.0, "log10_of_the_rate_per_second": {"r²SCAN": 4.9, "HSE06": 4.4, "DD-PBE0": 4.4, "HISS": 3.2, "HSE06, relaxed": 3.8}, "range_in_decades": 1.7}, "400 °C": {"prefactor_THz": 16.0, "log10_of_the_rate_per_second": {"r²SCAN": 6.7, "HSE06": 6.4, "DD-PBE0": 6.3, "HISS": 5.4, "HSE06, relaxed": 5.9}, "range_in_decades": 1.3}}}]}, {"charge": "0", "start": {"vacant_O_site_in_the_perfect_film": {"its_metals_(and_how_many_O_each_has)": "Zn at 1.91 Å (4 O), In at 2.14 Å (5 O), In at 2.16 Å (6 O), In at 2.21 Å (5 O)", "Bader_charge_e": -1.3, "electron's_potential_energy_over_the_mean_at_O_eV": 0.1}, "trapped_electrons": {"of_the_highest_filled_level": "In with 4 O has 15% (and gains 0.57 e), Zn with 3 O has 13% (and gains 0.33 e)", "closest_of_those_metals": "In–Zn at 2.58 Å, against 3.12 in the perfect film"}}, "search": "11 relaxations at neighbouring places, 11 NEBs and 12 saddles", "ionising": "It can give electrons to the conduction band. In r²SCAN the lowest such way found has its top 0.07 eV over the start. That is only an upper bound, and has no rate, since the band lies well over its true edge at this k-point.", "hops": "None with a converged saddle and its electrons trapped all the way was found within about 3.5 eV, which doesn't show that there is none."}], "note_on_the_runs": "A run of rough relaxations has up to four, with the time of all and the steps of the longest.", "run_times": ["rough r²SCAN relaxations of a search, in our DFT code, 6 runs (167 atoms): 181 to 626 s each on 4 vCPUs (AMD EPYC).", "rough r²SCAN bands, with their saddles and descents, in our DFT code, 50 runs (167 atoms): 69 to 948 s each on 8 vCPUs (AMD EPYC, Intel Xeon).", "r²SCAN saddle search and single point, in our DFT code, 6 runs (167 atoms): 191 to 405 s each on 8 vCPUs (AMD EPYC, AMD EPYC 9755).", "a rough r²SCAN saddle and its descents, in our DFT code (167 atoms): 1,062 s on 4 vCPUs (Intel Xeon).", "single points in HSE06, DD-PBE0, HISS, with the search for lower states, in our DFT code, 4 runs (167 atoms): 37 to 49 s each on one H100.", "HSE06 saddle search and single point, in our DFT code, 2 runs (167 atoms): 29 to 31 s each on one H100.", "r²SCAN relaxation and single point, in our DFT code, 4 runs (167 atoms): 154 to 442 s each on 8 vCPUs (AMD EPYC, AMD EPYC 9755).", "HSE06 relaxation and single point, in our DFT code, 2 runs (167 atoms): 23 to 25 s each on one H100.", "the whole cell's rough r²SCAN force constants, by finite differences, in our DFT code, 3 runs (167 atoms): 195 to 234 s each on one H200.", "the whole cell's rough r²SCAN force constants, by finite differences, in our DFT code, 4 runs (167 atoms): 182 to 226 s each on one H100.", "single points in HSE06, DD-PBE0, HISS, with the search for lower states, in our DFT code, 4 runs (167 atoms): 37 to 54 s each on one H200.", "HSE06 saddle search and single point, in our DFT code, 2 runs (167 atoms): 27 to 40 s each on one H200.", "HSE06 relaxation and single point, in our DFT code, 2 runs (167 atoms): 20 to 21 s each on one H200.", "single point with r²SCAN, then the RPA, in our DFT code (167 atoms): 90 s on one H200.", "single point with r²SCAN, then the RPA, in our DFT code (167 atoms): 98 s on one H100.", "single points in r²SCAN, HSE06, DD-PBE0, HISS, with the search for lower states, in our DFT code, 3 runs (167 atoms): 41 to 76 s each on one H100."]}